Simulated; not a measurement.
{"series": "Thermal ALD from RuH2(PF3)4 and Al(CH3)3 and then H2", "what_changes": "the film or its face", "about": "These values are gathered from the members' own records, and the series may have further members that aren't given here. A pair of members is compared in the methods that have both. The methods disagree on it if two put it in opposite orders, each by more than any stated margin, and it's otherwise too close to tell if one is within that margin. Signs are counted likewise. A percentage is null where the mean size is within the margin. Agreement between methods doesn't show that they're right.", "quantities": [{"quantity": "the lowest temperature at which the precursor by itself goes on depositing its metal, or a carbide, nitride, oxide or phosphide of it, in K", "methods_and_checks": ["Our own mean-field simulations of thermal ALD on one face of the film, every 25 °C from 50 to 650 °C, with rate constants from plane-wave DFT: rev-vdW-DF2's structures and vibrations, and each functional's single points. Doses are 10 Pa of the precursor for 2 s and 100 Pa of each co-reactant for 10 s. optB88-vdW is close kin to rev-vdW-DF2, and RPBE has no dispersion, which can give a molecule a false barrier to landing. The model has only the film's own surface and buries free carbon only where a quantity says so, so it can miss the decomposition that ends a real window. It assumes that by-products never return, so that an uphill cycle can run, that a dose of Si or B limits itself, and that just one layer of a compound film can react in a cycle, and mixes freely. It also assumes that H and a co-reactant's own species don't crowd the precursor's, though in DFT's layers they do. Many windows rest on that, so a note gives rev-vdW-DF2's value with shared crowding where it differs. Each cycle has its own list of steps, whose choice can change a carbon-bearing precursor's growth hundreds of times, and decide whether there is any. A full layer can jam, since a step's products need their whole size in it, which can give a false lack of growth. Growth can be very sensitive to those sizes: making one residue 7% smaller cut one cycle's a hundredfold, and giving fragments that differ only in H their own sizes, in place of one, moved some onsets by over 200 K, in several functionals alike. Growth counts as the film's where it's near its composition, the precursor doesn't go on depositing with its residues, and no one foreign solid stays favoured, with over one atom a nm² of its foreign elements on the face, through all the doses (in unlimited growth, the precursor's) of the last cycle, or of most of the last ones where they swing. One usually is after some dose, so a real film may be impure. Growth doesn't count as self-limited where a longer dose of the precursor, or of a co-reactant with Al or Zn, was found to raise the deposit steeply, to several layers. All four functionals put every checked deposition from a halide, a carbonyl or RuO4 too far uphill, by about half of its enthalpy's mean size, so a lack of growth, or etching, may be false even where they agree. This model missed our pass mark against published processes (70% of each outcome right, and temperatures within 50 K, better than guessing their median and 75% in order). So did an earlier version, whose cases guided its changes. It ran at its own doses, on flat faces, and is fitted to no case, but wasn't built blind to any. Growth counted, self-limited or not, at any temperature that the paper tried, unless one foreign solid stayed favoured. The figures are rev-vdW-DF2's. Its new cases are too few for a pass. Of 6 processes that grew the metal, it grew it in 3, but all of those are just old cases with one more dose. In 6 that grew an oxide or a nitride, it grew no metal, but nothing else either. For 7 precursors, its temperatures of decomposition were a mean 219 K from the published ones (42% of the absolute temperature; +162 K with its sign), or 120 K (23%; +40 K) if their carbon can become graphite, against 85 K for guessing their median. Many of the published ones are only upper bounds, and one is disputed. On the old cases, which are no test of the changes, it grew the metal in 19 of the 24 that did (RPBE in 4, and rev-vdW-DF2 in 2 if every adsorbate crowds every other), and wrongly in 3 of the 11 that didn't. It was off by 78 K (16%; +58 K) in 18 lowest reported temperatures of growth, against 47 K for guessing, and by 267 K (50%; +255 K) in 8 of decomposition, or 126 K (24%; +37 K) with graphite, against 86 K. Temperatures outside 50 to 650 °C count as those ends, and without graphite 9 of the 15 precursors didn't decompose below 650 °C. Most of the processes that grew the metal burn the ligands of Ru, Rh or Ir, and none confirms the model's growth from a chloride, or of a silicide or an aluminide. The model also missed our pass mark on published processes for Co, Cu, Ni, Pt, W and four nitrides, with no silicide or aluminide among them. They were listed beforehand, but the model was then changed after runs on closely related cycles, and a few weren't calculated. In rev-vdW-DF2 it grew the metal in 13 of 15 that did (7 if every adsorbate crowds every other, and 4 in RPBE), though two of those were only a Cu precursor's own decomposition. The count stayed at 13 until more of nitrogen's steps were added, which made it 14, but that came after these results had been seen, so the gain is no test. It grew the metal in just 2 of 12 more that had been set aside as poorer tests. It grew a conducting nitride in 2 of 10 that did, and only from 450 °C. Of 28 that gave an oxide, another nitride or nothing, it wrongly grew the conductor in 11 (4 with that crowding), and nothing in 14. With O₂ or O₃ as the only co-reactant, all 12 processes of Co, Cu, Ni and W really gave oxides, but it gave the metal in 7. It was off by a mean 122 K (23% of the absolute temperature; +89 K with its sign) in 11 lowest reported temperatures of growth, most of all on the nitrides, against 79 K for guessing their median. In 11 temperatures of decomposition, many only bounds and none on Cu or Ni, it was off by 264 K (51%; +264 K), or 135 K (26%; +84 K) with graphite, against 66 K. Those figures count as 650 °C the 2 that didn't grow below that, and the 7 that didn't decompose (1 with graphite)."], "members": [{"member": "RuAl(100)", "note": "None up to 923 K in RPBE. With shared crowding, 698 K. Any metal from the precursor by itself grows at this compound face's rates, though it would soon cover the face, so such growth may be false. AlF3 leaves as fast as its vapour pressure in the model allows at 425 °C in optB88-vdW. That rate is an upper bound, and the pressure can be several powers of ten off, so any etching, onset or end of growth there is unsure.", "rev-vdW-DF2": 673.0, "r²SCAN+rVV10": 723.0, "optB88-vdW": 798.0}, {"member": "RuAl(110)", "note": "None up to 923 K in RPBE. With shared crowding, 623 K. Any metal from the precursor by itself grows at this compound face's rates, though it would soon cover the face, so such growth may be false.", "rev-vdW-DF2": 398.0, "r²SCAN+rVV10": 448.0, "optB88-vdW": 373.0}], "agreement": {"margin": 25.0, "all methods": {"on_each_member's_sign": {"agree": 2, "disagree": 0}, "on_each_pair's_order": {"agree": 1, "disagree": 0}}, "r²SCAN+rVV10 against rev-vdW-DF2": {"on_each_member's_sign": {"agree": 2, "disagree": 0}, "on_each_pair's_order": {"agree": 1, "disagree": 0}, "mean_difference": 50.0, "mean_absolute_difference_as_percent_of_the_mean_size": 9.3, "mean_absolute_difference_in_changes_between_members_as_percent_of_their_mean_size": 0.0}, "optB88-vdW against rev-vdW-DF2": {"on_each_member's_sign": {"agree": 2, "disagree": 0}, "on_each_pair's_order": {"agree": 1, "disagree": 0}, "mean_difference": 50.0, "mean_absolute_difference_as_percent_of_the_mean_size": 14.0, "mean_absolute_difference_in_changes_between_members_as_percent_of_their_mean_size": 54.5}}}, {"quantity": "the width of the film's window of self-limited growth up to 400 °C, in K (25 for each temperature in it)", "methods_and_checks": ["Our own mean-field simulations of thermal ALD on one face of the film, every 25 °C from 50 to 650 °C, with rate constants from plane-wave DFT: rev-vdW-DF2's structures and vibrations, and each functional's single points. Doses are 10 Pa of the precursor for 2 s and 100 Pa of each co-reactant for 10 s. optB88-vdW is close kin to rev-vdW-DF2, and RPBE has no dispersion, which can give a molecule a false barrier to landing. The model has only the film's own surface and buries free carbon only where a quantity says so, so it can miss the decomposition that ends a real window. It assumes that by-products never return, so that an uphill cycle can run, that a dose of Si or B limits itself, and that just one layer of a compound film can react in a cycle, and mixes freely. It also assumes that H and a co-reactant's own species don't crowd the precursor's, though in DFT's layers they do. Many windows rest on that, so a note gives rev-vdW-DF2's value with shared crowding where it differs. Each cycle has its own list of steps, whose choice can change a carbon-bearing precursor's growth hundreds of times, and decide whether there is any. A full layer can jam, since a step's products need their whole size in it, which can give a false lack of growth. Growth can be very sensitive to those sizes: making one residue 7% smaller cut one cycle's a hundredfold, and giving fragments that differ only in H their own sizes, in place of one, moved some onsets by over 200 K, in several functionals alike. Growth counts as the film's where it's near its composition, the precursor doesn't go on depositing with its residues, and no one foreign solid stays favoured, with over one atom a nm² of its foreign elements on the face, through all the doses (in unlimited growth, the precursor's) of the last cycle, or of most of the last ones where they swing. One usually is after some dose, so a real film may be impure. Growth doesn't count as self-limited where a longer dose of the precursor, or of a co-reactant with Al or Zn, was found to raise the deposit steeply, to several layers. All four functionals put every checked deposition from a halide, a carbonyl or RuO4 too far uphill, by about half of its enthalpy's mean size, so a lack of growth, or etching, may be false even where they agree. This model missed our pass mark against published processes (70% of each outcome right, and temperatures within 50 K, better than guessing their median and 75% in order). So did an earlier version, whose cases guided its changes. It ran at its own doses, on flat faces, and is fitted to no case, but wasn't built blind to any. Growth counted, self-limited or not, at any temperature that the paper tried, unless one foreign solid stayed favoured. The figures are rev-vdW-DF2's. Its new cases are too few for a pass. Of 6 processes that grew the metal, it grew it in 3, but all of those are just old cases with one more dose. In 6 that grew an oxide or a nitride, it grew no metal, but nothing else either. For 7 precursors, its temperatures of decomposition were a mean 219 K from the published ones (42% of the absolute temperature; +162 K with its sign), or 120 K (23%; +40 K) if their carbon can become graphite, against 85 K for guessing their median. Many of the published ones are only upper bounds, and one is disputed. On the old cases, which are no test of the changes, it grew the metal in 19 of the 24 that did (RPBE in 4, and rev-vdW-DF2 in 2 if every adsorbate crowds every other), and wrongly in 3 of the 11 that didn't. It was off by 78 K (16%; +58 K) in 18 lowest reported temperatures of growth, against 47 K for guessing, and by 267 K (50%; +255 K) in 8 of decomposition, or 126 K (24%; +37 K) with graphite, against 86 K. Temperatures outside 50 to 650 °C count as those ends, and without graphite 9 of the 15 precursors didn't decompose below 650 °C. Most of the processes that grew the metal burn the ligands of Ru, Rh or Ir, and none confirms the model's growth from a chloride, or of a silicide or an aluminide. The model also missed our pass mark on published processes for Co, Cu, Ni, Pt, W and four nitrides, with no silicide or aluminide among them. They were listed beforehand, but the model was then changed after runs on closely related cycles, and a few weren't calculated. In rev-vdW-DF2 it grew the metal in 13 of 15 that did (7 if every adsorbate crowds every other, and 4 in RPBE), though two of those were only a Cu precursor's own decomposition. The count stayed at 13 until more of nitrogen's steps were added, which made it 14, but that came after these results had been seen, so the gain is no test. It grew the metal in just 2 of 12 more that had been set aside as poorer tests. It grew a conducting nitride in 2 of 10 that did, and only from 450 °C. Of 28 that gave an oxide, another nitride or nothing, it wrongly grew the conductor in 11 (4 with that crowding), and nothing in 14. With O₂ or O₃ as the only co-reactant, all 12 processes of Co, Cu, Ni and W really gave oxides, but it gave the metal in 7. It was off by a mean 122 K (23% of the absolute temperature; +89 K with its sign) in 11 lowest reported temperatures of growth, most of all on the nitrides, against 79 K for guessing their median. In 11 temperatures of decomposition, many only bounds and none on Cu or Ni, it was off by 264 K (51%; +264 K), or 135 K (26%; +84 K) with graphite, against 66 K. Those figures count as 650 °C the 2 that didn't grow below that, and the 7 that didn't decompose (1 with graphite)."], "members": [{"member": "RuAl(100)", "note": "Any metal from the precursor by itself grows at this compound face's rates, though it would soon cover the face, so such growth may be false. AlF3 leaves as fast as its vapour pressure in the model allows at 425 °C in optB88-vdW. That rate is an upper bound, and the pressure can be several powers of ten off, so any etching, onset or end of growth there is unsure.", "rev-vdW-DF2": 0.0, "r²SCAN+rVV10": 0.0, "optB88-vdW": 0.0, "RPBE": 0.0}, {"member": "RuAl(110)", "note": "Any metal from the precursor by itself grows at this compound face's rates, though it would soon cover the face, so such growth may be false.", "rev-vdW-DF2": 0.0, "r²SCAN+rVV10": 0.0, "optB88-vdW": 0.0, "RPBE": 0.0}], "agreement": {"margin": 25.0, "all methods but RPBE": {"on_each_member's_sign": {"agree": 0, "disagree": 0, "too_close_to_tell": 2}, "on_each_pair's_order": {"agree": 0, "disagree": 0, "too_close_to_tell": 1}}, "all methods": {"on_each_member's_sign": {"agree": 0, "disagree": 0, "too_close_to_tell": 2}, "on_each_pair's_order": {"agree": 0, "disagree": 0, "too_close_to_tell": 1}}, "r²SCAN+rVV10 against rev-vdW-DF2": {"on_each_member's_sign": {"agree": 0, "disagree": 0, "too_close_to_tell": 2}, "on_each_pair's_order": {"agree": 0, "disagree": 0, "too_close_to_tell": 1}, "mean_difference": 0.0, "mean_absolute_difference_as_percent_of_the_mean_size": null, "mean_absolute_difference_in_changes_between_members_as_percent_of_their_mean_size": null}, "optB88-vdW against rev-vdW-DF2": {"on_each_member's_sign": {"agree": 0, "disagree": 0, "too_close_to_tell": 2}, "on_each_pair's_order": {"agree": 0, "disagree": 0, "too_close_to_tell": 1}, "mean_difference": 0.0, "mean_absolute_difference_as_percent_of_the_mean_size": null, "mean_absolute_difference_in_changes_between_members_as_percent_of_their_mean_size": null}, "RPBE against rev-vdW-DF2": {"on_each_member's_sign": {"agree": 0, "disagree": 0, "too_close_to_tell": 2}, "on_each_pair's_order": {"agree": 0, "disagree": 0, "too_close_to_tell": 1}, "mean_difference": 0.0, "mean_absolute_difference_as_percent_of_the_mean_size": null, "mean_absolute_difference_in_changes_between_members_as_percent_of_their_mean_size": null}}}]}